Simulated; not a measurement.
{"property": "energy of a planar fault", "host": "Y", "host_structure": "hcp", "fault": "coherent twin boundary on (1 0 -1 2)", "series": ["The coherent twin boundary on (1 0 -1 2) in hcp crystals", "Planar faults in hcp Y"], "definition": "The energy is the excess over the perfect crystal, for each unit of the fault's area. The crystal is mirrored across the boundary.", "method": "r²SCAN, with plane waves and PAW, in a periodic cell of 32 atoms with no vacuum, and two boundaries in its 34 Å. The learned potential PET-MAD relaxed 54 shaken starts, of which 50 covered the two sides' translations, and 4 in cells doubled in the plane. r²SCAN relaxed the ideal structure, the potential's lowest and a shake of the best, with the atoms and the cell's third vector free. No atom was added or removed. The plane waves faded out smoothly about a cutoff of 300 eV, with Gaussian smearing of 0.2 eV, and energies are taken to zero width. It was relaxed on 11×5×2 k-points, and its energy is on 22×10×3. r²SCAN gives the perfect crystal a moment of up to 0.64 μB an atom, though it isn't a magnet, so every run was without spin. PBEsol, RPBE and LDA repeated it as single points on r²SCAN's structures, at 300, 300 and 300 eV. The structures were scaled by 0.978 for PBEsol, 1.006 for RPBE and 0.963 for LDA, which brings the pure host to that functional's own volume. There is no spin–orbit coupling, and no vibration or temperature. Neighbours are listed out to 4.34 Å, or to 1.22 times the nearest one's distance if that is more.", "known_errors": "Boundaries of this sort haven't been checked against measurements. Cells half as long again moved 14 faults' energies by 1.2 mJ/m² (0.5%) on average, and at most by 9 (2.5%). A search with about three times the starts changed none of 19 boundaries drawn at random. A metal's expansion is an estimate, corrected by the finer mesh's stress and a guessed stiffness, and can differ by 0.05 Å from its relaxed structure's.", "fault_energy_mJ_per_m2": {"r2SCAN": 117, "PBEsol": 129, "RPBE": 134, "LDA": 120}, "agreement": "The methods agree on the sign. They span 17, or 14% of their mean size.", "at_the_fault_r2SCAN": {"energy_for_each_cell_of_the_plane_meV": 230.4, "area_of_that_cell_ang2": 31.53, "on_the_coarser_mesh_mJ_per_m2": 117, "expansion_along_the_normal_ang": -0.08, "nearest_inequivalent_atoms": [{"element": "Y", "height_ang": -4.54, "neighbours_ang": "1 Y at 3.561, 2 Y at 3.568, 1 Y at 3.574, 2 Y at 3.595, 2 Y at 3.658, 2 Y at 3.682, 2 Y at 3.692"}, {"element": "Y", "height_ang": -3.85, "neighbours_ang": "2 Y at 3.451, 2 Y at 3.553, 1 Y at 3.574, 2 Y at 3.589, 2 Y at 3.682, 2 Y at 3.688, 1 Y at 3.876"}, {"element": "Y", "height_ang": -2.54, "neighbours_ang": "2 Y at 3.386, 2 Y at 3.451, 1 Y at 3.492, 2 Y at 3.658, 2 Y at 3.682, 1 Y at 3.783, 2 Y at 3.823"}, {"element": "Y", "height_ang": -1.75, "neighbours_ang": "1 Y at 3.508, 2 Y at 3.516, 2 Y at 3.568, 2 Y at 3.589, 2 Y at 3.682, 2 Y at 3.693, 1 Y at 3.783"}, {"element": "Y", "height_ang": 0.0, "neighbours_ang": "4 Y at 3.386, 1 Y at 3.456, 4 Y at 3.516, 2 Y at 3.682"}, {"element": "Y", "height_ang": 0.0, "neighbours_ang": "1 Y at 3.456, 2 Y at 3.682, 4 Y at 3.693, 4 Y at 3.823, 2 Y at 3.876"}]}, "starts_on_the_coarser_mesh_r2SCAN": [{"start": "the ideal structure", "atoms": 32, "energy_mJ_per_m2": 117, "sideways_move_from_the_ideal_ang": 0.04, "ended": "as the one given"}, {"start": "the potential's lowest", "atoms": 32, "energy_mJ_per_m2": 119, "sideways_move_from_the_ideal_ang": 0.91}, {"start": "a shake of the best", "atoms": 32, "energy_mJ_per_m2": 117, "sideways_move_from_the_ideal_ang": 0.02}], "perfect_crystal_r2SCAN": {"space_group": "P6_3/mmc (194)", "unstrained_cell_to_which_the_indices_refer": {"a_ang": 3.682, "b_ang": 3.682, "c_ang": 5.712, "alpha": 90.0, "beta": 90.0, "gamma": 120.0}, "bulk_modulus_at_fixed_shape_and_sites_GPa": 40, "atoms": [{"element": "Y", "neighbours_ang": "6 Y at 3.561, 6 Y at 3.682"}]}, "structure_r2SCAN": {"space_group": "Pmma (51)", "cell_ang": [[3.682, 0.0, 0.0], [0.0, 8.562, 0.0], [0.0, 0.0, 33.868]], "atoms_ang": ["Y 1.841 0.799 0.477", "Y 0.000 3.490 1.890", "Y 0.000 6.958 2.543", "Y 1.841 1.105 4.025", "Y 1.841 4.612 4.713", "Y 0.000 7.220 6.025", "Y 0.000 2.358 6.812", "Y 1.841 8.491 8.566", "Y 1.841 5.036 8.566", "Y 0.000 2.358 10.320", "Y 0.000 7.220 11.108", "Y 1.841 4.612 12.419", "Y 1.841 1.105 13.108", "Y 0.000 6.958 14.590", "Y 0.000 3.490 15.243", "Y 1.841 0.799 16.655", "Y 1.841 5.832 17.412", "Y 0.000 3.141 18.824", "Y 0.000 8.234 19.477", "Y 1.841 5.525 20.959", "Y 1.841 2.018 21.648", "Y 0.000 7.973 22.959", "Y 0.000 4.273 23.746", "Y 1.841 1.595 25.501", "Y 1.841 6.701 25.501", "Y 0.000 4.273 27.255", "Y 0.000 7.973 28.042", "Y 1.841 2.018 29.354", "Y 1.841 5.525 30.042", "Y 0.000 8.234 31.524", "Y 0.000 3.141 32.177", "Y 1.841 5.832 33.590"]}, "run_times": ["r²SCAN relaxation of the perfect crystal, in the DFT code (2 atoms): 30 s on 8 vCPUs (AMD EPYC).", "a search of a boundary's structures on the learned potential PET-MAD (32 atoms): 54 s on 16 vCPUs (AMD EPYC).", "r²SCAN relaxation of a fault, with single points of it and of the perfect crystal, in the DFT code (32 atoms): 572 s on 16 vCPUs (AMD EPYC).", "PBEsol search for the perfect crystal's volume, in the DFT code (2 atoms): 18 s on 8 vCPUs (Intel Xeon).", "PBEsol single points on r²SCAN's structures, in the DFT code (32 atoms): 233 s on 16 vCPUs (Intel Xeon).", "RPBE search for the perfect crystal's volume, in the DFT code (2 atoms): 19 s on 8 vCPUs (Intel Xeon).", "RPBE single points on r²SCAN's structures, in the DFT code (32 atoms): 73 s on 16 vCPUs (AMD EPYC).", "LDA search for the perfect crystal's volume, in the DFT code (2 atoms): 19 s on 8 vCPUs (Intel Xeon).", "LDA single points on r²SCAN's structures, in the DFT code (32 atoms): 212 s on 16 vCPUs (Intel Xeon)."]}